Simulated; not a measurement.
{"formula": "Ba3Cu2", "space_group": "P-3m1", "property": "orbital make-up of the electronic states", "method": {"name": "r²SCAN, with Löwdin's projections of the states", "program": "our DFT code", "known_error": "In our tests on 61 crystals, our DFT code and VASP agreed within 0.05 eV on a centre and 1 point on a share nine times in ten, but another choice of orbitals often changes a share by 10 to 60% of itself, and typically moves a centre by 0.1 eV, or by 0.3 for an early metal's d and 0.7 for a metal's p."}, "notes": ["Our DFT code projects the states on free atoms' orbitals, made orthogonal by Löwdin's method, and our own script averages over energy, so counts and shares are approximate.", "A shell's centre is the mean energy of the middle 80% of its filled states, over all its element's atoms, and its marks are the means around their 10% and 90% points. Its count includes its share of the bonds, so a formally empty shell has one too.", "Energies are from the Fermi level, and states are counted down to −12 eV, or −17 for Ba 5p. A shell may have gaps between its marks, so its centre is a mean and needn't be a level. Weight in a distant band can pull a mark far out, and the centre too.", "Densities of states are of both spins, and are converged to about 5%, except beside narrow peaks and in dips. Those at the Fermi level are averaged over about 0.1 eV, so beside a steep edge they take in its tail.", "The rest of the states lies in shells that aren't named, such as most elements' outer s, or in no orbital, as between the atoms. Most metals' empty p shells aren't projected on, so their neighbours' counts and shares take in part of that weight.", "The empty d shell of Ba is projected on for the shares, and not for the counts.", "The d shell of Ba is wide enough to take in part of the neighbours' states, so its weight at the Fermi level can be too high.", "These states are calculated without spin–orbit coupling, which would split Ba 5p."], "structure": {"cell": {"a": 5.542, "c": 6.829}, "sites": [["Ba", "1a", 0, 0, 0], ["Ba", "2d", "1/3", "2/3", 0.3241], ["Cu", "2d", "1/3", "2/3", 0.8287]], "relaxed_in": "r²SCAN", "starting_structure": "a guess, made by putting other elements into a known structure and scaling its cell"}, "values": {"filled_shells": {"Ba 5p": {"electrons_per_atom": 6.0, "centre_eV": -14.44, "lower_mark_eV": -14.8, "upper_mark_eV": -14.1}, "Cu 3d": {"electrons_per_atom": 9.9, "centre_eV": -2.8, "lower_mark_eV": -3.0, "upper_mark_eV": -2.6}}, "states_at_the_fermi_level_per_eV_per_atom": 0.69, "mean_states_per_eV_per_atom_in_ranges_from_the_fermi_level": {"−1.5 to 0 eV": 0.53, "−0.3 to 0 eV": 0.72, "0 to 0.3 eV": 0.99, "0 to 1.5 eV": 1.15}, "shares_at_the_fermi_level_percent": {"Ba 5d": 71, "Cu 3d": 2, "the rest": 26}, "states_at_the_fermi_level_per_eV_per_atom_of_its_element": {"Ba 5d": 0.82, "Cu 3d": 0.041}}, "ground_state": {"method": "r²SCAN", "program": "our DFT code", "energy_above_hull_meV_per_atom": 113, "magnetic_order": "none"}, "notes_on_the_results": {"notes": ["Within 1.5 eV of the Fermi level the density of states, per eV and atom and averaged over about 0.1 eV, is highest (1.52) at +1.00 eV. Unaveraged, it is under 0.002, as in a gap or a very light band, from about −2.37 to −1.32 eV.", "The remaining notes are on the crystal's structure and ground state.", "Another structure of this formula, one built by analogy with a form of Ba₃Ag₂, in space group R-3, lies 42 meV per atom below the crystal."]}, "run_times": {"this_property": ["Our DFT code, r²SCAN single point with density of states, 2 runs (5 atoms, 320 k-points, 1,960-point k-mesh for the density of states): 37 to 48 s each on 4 vCPUs (AMD EPYC).", "Of these, the runs added for the analysis of the shells (methods run: r²SCAN) used 2.5 vCPU-minutes.", "Of these, the runs added for the analysis of the Fermi level (methods run: r²SCAN) used 3.2 vCPU-minutes.", "A calculation may also rest on runs that weren't added for it."]}}